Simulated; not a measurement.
{"series": "Interstitials diffusing along the (10-11) twin boundary of TaN (WC type)", "what_changes": "the moving element", "about": "These values are gathered from the members' own records, and the series may have further members that aren't given here. A pair of members is compared in the methods that have both. The methods disagree on it if two put it in opposite orders, each by more than any stated margin, and it's otherwise too close to tell if one is within that margin. Signs are counted likewise. A percentage is null where the mean size is within the margin. Agreement between methods doesn't show that they're right.", "quantities": [{"quantity": "migration barrier in the easiest direction, in eV", "methods_and_checks": [{"for": ["H as an interstitial", "the N interstitial", "O as an interstitial, or on a site beside an interstitial N atom", "F as an interstitial, or on a site beside an interstitial N atom", "Al as an interstitial", "Cl as an interstitial", "Cu as an interstitial", "Ru as an interstitial", "the Ta interstitial"], "about": "r²SCAN forms and saddles in the DFT code, from a learned potential's search, with the other methods as single points on those structures, scaled to their own lattices. They're at 0 K, with one defect in a small periodic cell. Each migration barrier counts from the lowest state in its own cell, so a boundary that binds the mover can have a higher one than the crystal and still carry more. A migration barrier leaves out the cost of forming the defect. No antisites were sought. Too few measurements could be compared to pass or fail our migration barriers in conducting compounds. The mean error of r²SCAN was 1.56 eV for 3 loosely measured activation energies of guests in films of TiN (205% of their size, with all of ours too high). Such measurements disagree widely, and a film may have open gaps between its grains."}, {"for": ["Co as an interstitial"], "about": "r²SCAN forms and saddles in the DFT code, from a learned potential's search, with the other methods as single points on those structures, scaled to their own lattices. They're at 0 K, with one defect in a small periodic cell. Each migration barrier counts from the lowest state in its own cell, so a boundary that binds the mover can have a higher one than the crystal and still carry more. A migration barrier leaves out the cost of forming the defect. No antisites were sought. Too few measurements could be compared to pass or fail our migration barriers in conducting compounds. The mean error of r²SCAN was 1.56 eV for 3 loosely measured activation energies of guests in films of TiN (205% of their size, with all of ours too high). Such measurements disagree widely, and a film may have open gaps between its grains."}], "members": [{"member": "H as an interstitial", "r²SCAN": 2.53, "PBEsol": 2.42, "RPBE": 2.29}, {"member": "the N interstitial", "r²SCAN": 2.62, "PBEsol": 2.18, "RPBE": 2.24}, {"member": "O as an interstitial, or on a site beside an interstitial N atom", "r²SCAN": 3.61, "PBEsol": 3.47, "RPBE": 3.17}, {"member": "F as an interstitial, or on a site beside an interstitial N atom", "r²SCAN": 3.96, "PBEsol": 3.77, "RPBE": 3.46}, {"member": "Al as an interstitial", "r²SCAN": 1.07, "PBEsol": 0.95, "RPBE": 0.83}, {"member": "Cl as an interstitial", "note": "At the boundary its lowest form is Cl on N and what that has displaced, which in r²SCAN is 1.50 eV under the lowest listed one with no antisite. In the perfect crystal its lowest form is Cl on N and what that has displaced, which in r²SCAN is 2.86 eV under the lowest listed one with no antisite. For Cl as an interstitial, at the boundary: its lowest form has an atom on another element's site, and might come apart. Such forms weren't sought systematically, so other cells may have one that was missed. In r²SCAN, at the relaxations' settings, it lies 1.48 eV under the lowest relaxed form with none, from which its barriers would be that much lower. Its routes don't pass that form, so its barriers assume equilibrium between the forms, and leaving it may take more. For Cl as an interstitial, at the boundary: its route along [1-210] passes a form with an atom on another element's site, and such routes weren't sought systematically. For Cl as an interstitial, at the boundary: its lowest form also has N of the clean cell over 0.7 Å from any site, as when the guest pushes an atom aside or takes its place.", "r²SCAN": 3.9, "PBEsol": 3.86, "RPBE": 3.46}, {"member": "Co as an interstitial", "r²SCAN": 3.12, "PBEsol": 3.04, "RPBE": 2.81}, {"member": "Cu as an interstitial", "r²SCAN": 2.88, "PBEsol": 2.9, "RPBE": 2.58}, {"member": "Ru as an interstitial", "note": "At the boundary its lowest form is Ru on N and what that has displaced, which in r²SCAN is 0.00 eV under the lowest listed one with no antisite. For Ru as an interstitial, at the boundary: its lowest form has an atom on another element's site, and might come apart. Such forms weren't sought systematically, so other cells may have one that was missed. The relaxed hops of its routes don't pass that form, so its barriers assume equilibrium between the forms, and leaving it may take more. For Ru as an interstitial, at the boundary: its lowest form also has N of the clean cell over 0.7 Å from any site, as when the guest pushes an atom aside or takes its place.", "r²SCAN": 1.47, "PBEsol": 1.32, "RPBE": 1.18}, {"member": "the Ta interstitial", "r²SCAN": 2.01, "PBEsol": 2.04, "RPBE": 1.82}], "agreement": {"margin": 0.05, "PBEsol against r²SCAN": {"on_each_member's_sign": {"agree": 10, "disagree": 0}, "on_each_pair's_order": {"agree": 43, "disagree": 2}, "mean_difference": -0.122, "mean_absolute_difference_as_percent_of_the_mean_size": 4.9, "mean_absolute_difference_in_changes_between_members_as_percent_of_their_mean_size": 12.1}, "RPBE against r²SCAN": {"on_each_member's_sign": {"agree": 10, "disagree": 0}, "on_each_pair's_order": {"agree": 43, "disagree": 0, "too_close_to_tell": 2}, "mean_difference": -0.333, "mean_absolute_difference_as_percent_of_the_mean_size": 12.3, "mean_absolute_difference_in_changes_between_members_as_percent_of_their_mean_size": 10.3}}}, {"quantity": "segregation energy of the lowest state, in eV (negative where it's bound)", "methods_and_checks": [{"for": ["H as an interstitial", "O as an interstitial, or on a site beside an interstitial N atom"], "about": "r²SCAN forms and saddles in the DFT code, from a learned potential's search, with the other methods as single points on those structures, scaled to their own lattices. They're at 0 K, with one defect in a small periodic cell. Each migration barrier counts from the lowest state in its own cell, so a boundary that binds the mover can have a higher one than the crystal and still carry more. A migration barrier leaves out the cost of forming the defect. No antisites were sought. Too few measurements could be compared to pass or fail our migration barriers in conducting compounds. The mean error of r²SCAN was 1.56 eV for 3 loosely measured activation energies of guests in films of TiN (205% of their size, with all of ours too high). Such measurements disagree widely, and a film may have open gaps between its grains."}, {"for": ["the N interstitial", "F as an interstitial, or on a site beside an interstitial N atom", "Al as an interstitial", "Cl as an interstitial", "Cu as an interstitial", "Ru as an interstitial", "the Ta interstitial"], "about": "r²SCAN forms and saddles in the DFT code, from a learned potential's search, with the other methods as single points on those structures, scaled to their own lattices. They're at 0 K, with one defect in a small periodic cell. Each migration barrier counts from the lowest state in its own cell, so a boundary that binds the mover can have a higher one than the crystal and still carry more. A migration barrier leaves out the cost of forming the defect. No antisites were sought. Too few measurements could be compared to pass or fail our migration barriers in conducting compounds. The mean error of r²SCAN was 1.56 eV for 3 loosely measured activation energies of guests in films of TiN (205% of their size, with all of ours too high). Such measurements disagree widely, and a film may have open gaps between its grains. The perfect crystal's energy, from which a segregation energy counts, is corrected to a cell of 432 sites, by r²SCAN's change there, in every method. "}, {"for": ["Co as an interstitial"], "about": "r²SCAN forms and saddles in the DFT code, from a learned potential's search, with the other methods as single points on those structures, scaled to their own lattices. They're at 0 K, with one defect in a small periodic cell. Each migration barrier counts from the lowest state in its own cell, so a boundary that binds the mover can have a higher one than the crystal and still carry more. A migration barrier leaves out the cost of forming the defect. No antisites were sought. Too few measurements could be compared to pass or fail our migration barriers in conducting compounds. The mean error of r²SCAN was 1.56 eV for 3 loosely measured activation energies of guests in films of TiN (205% of their size, with all of ours too high). Such measurements disagree widely, and a film may have open gaps between its grains. The perfect crystal's energy, from which a segregation energy counts, is corrected to a cell of 432 sites, by r²SCAN's change there, in every method. "}], "members": [{"member": "H as an interstitial", "r²SCAN": -1.18, "PBEsol": -1.19, "RPBE": -1.1}, {"member": "the N interstitial", "r²SCAN": -3.9, "PBEsol": -3.95, "RPBE": -3.58}, {"member": "O as an interstitial, or on a site beside an interstitial N atom", "r²SCAN": -3.23, "PBEsol": -3.23, "RPBE": -2.91}, {"member": "F as an interstitial, or on a site beside an interstitial N atom", "r²SCAN": -3.03, "PBEsol": -3.01, "RPBE": -2.78}, {"member": "Al as an interstitial", "r²SCAN": -2.9, "PBEsol": -2.72, "RPBE": -2.76}, {"member": "Cl as an interstitial", "note": "At the boundary its lowest form is Cl on N and what that has displaced, which in r²SCAN is 1.50 eV under the lowest listed one with no antisite. In the perfect crystal its lowest form is Cl on N and what that has displaced, which in r²SCAN is 2.86 eV under the lowest listed one with no antisite. For Cl as an interstitial, at the boundary: its lowest form has an atom on another element's site, and might come apart. Such forms weren't sought systematically, so other cells may have one that was missed. In r²SCAN, at the relaxations' settings, it lies 1.48 eV under the lowest relaxed form with none, from which its barriers would be that much lower. Its routes don't pass that form, so its barriers assume equilibrium between the forms, and leaving it may take more. For Cl as an interstitial, at the boundary: its route along [1-210] passes a form with an atom on another element's site, and such routes weren't sought systematically. For Cl as an interstitial, at the boundary: its lowest form also has N of the clean cell over 0.7 Å from any site, as when the guest pushes an atom aside or takes its place. For Cl as an interstitial, in the perfect crystal: its lowest form has an atom on another element's site, and might come apart. Such forms weren't sought systematically, so other cells may have one that was missed. In r²SCAN, at the relaxations' settings, it lies 2.86 eV under the lowest relaxed form with none, from which its barriers would be that much lower. Its routes don't pass that form, so its barriers assume equilibrium between the forms, and leaving it may take more. For Cl as an interstitial, in the perfect crystal: its lowest form also has N of the clean cell over 0.7 Å from any site, as when the guest pushes an atom aside or takes its place.", "r²SCAN": -4.7, "PBEsol": -4.61, "RPBE": -4.31}, {"member": "Co as an interstitial", "r²SCAN": -2.86, "PBEsol": -2.58, "RPBE": -2.59}, {"member": "Cu as an interstitial", "note": "For Cu as an interstitial, in the perfect crystal: its route in any direction passes a form with an atom on another element's site, and such routes weren't sought systematically.", "r²SCAN": -2.9, "PBEsol": -2.76, "RPBE": -2.75}, {"member": "Ru as an interstitial", "note": "At the boundary its lowest form is Ru on N and what that has displaced, which in r²SCAN is 0.00 eV under the lowest listed one with no antisite. For Ru as an interstitial, at the boundary: its lowest form has an atom on another element's site, and might come apart. Such forms weren't sought systematically, so other cells may have one that was missed. The relaxed hops of its routes don't pass that form, so its barriers assume equilibrium between the forms, and leaving it may take more. For Ru as an interstitial, at the boundary: its lowest form also has N of the clean cell over 0.7 Å from any site, as when the guest pushes an atom aside or takes its place. For Ru as an interstitial, in the perfect crystal: its route in any direction passes a form with an atom on another element's site, and such routes weren't sought systematically.", "r²SCAN": -4.7, "PBEsol": -4.65, "RPBE": -4.36}, {"member": "the Ta interstitial", "r²SCAN": -3.62, "PBEsol": -3.71, "RPBE": -3.05}], "agreement": {"margin": 0.05, "PBEsol against r²SCAN": {"on_each_member's_sign": {"agree": 10, "disagree": 0}, "on_each_pair's_order": {"agree": 41, "disagree": 0, "too_close_to_tell": 4}, "mean_difference": 0.061, "mean_absolute_difference_as_percent_of_the_mean_size": 2.8, "mean_absolute_difference_in_changes_between_members_as_percent_of_their_mean_size": 11.5}, "RPBE against r²SCAN": {"on_each_member's_sign": {"agree": 10, "disagree": 0}, "on_each_pair's_order": {"agree": 39, "disagree": 0, "too_close_to_tell": 6}, "mean_difference": 0.283, "mean_absolute_difference_as_percent_of_the_mean_size": 8.6, "mean_absolute_difference_in_changes_between_members_as_percent_of_their_mean_size": 14.2}}}, {"quantity": "migration barrier in the easiest direction less the perfect crystal's, in eV", "methods_and_checks": [{"for": ["H as an interstitial", "the N interstitial", "O as an interstitial, or on a site beside an interstitial N atom", "F as an interstitial, or on a site beside an interstitial N atom", "Al as an interstitial", "Cl as an interstitial", "Cu as an interstitial", "Ru as an interstitial", "the Ta interstitial"], "about": "r²SCAN forms and saddles in the DFT code, from a learned potential's search, with the other methods as single points on those structures, scaled to their own lattices. They're at 0 K, with one defect in a small periodic cell. Each migration barrier counts from the lowest state in its own cell, so a boundary that binds the mover can have a higher one than the crystal and still carry more. A migration barrier leaves out the cost of forming the defect. No antisites were sought. Too few measurements could be compared to pass or fail our migration barriers in conducting compounds. The mean error of r²SCAN was 1.56 eV for 3 loosely measured activation energies of guests in films of TiN (205% of their size, with all of ours too high). Such measurements disagree widely, and a film may have open gaps between its grains."}, {"for": ["Co as an interstitial"], "about": "r²SCAN forms and saddles in the DFT code, from a learned potential's search, with the other methods as single points on those structures, scaled to their own lattices. They're at 0 K, with one defect in a small periodic cell. Each migration barrier counts from the lowest state in its own cell, so a boundary that binds the mover can have a higher one than the crystal and still carry more. A migration barrier leaves out the cost of forming the defect. No antisites were sought. Too few measurements could be compared to pass or fail our migration barriers in conducting compounds. The mean error of r²SCAN was 1.56 eV for 3 loosely measured activation energies of guests in films of TiN (205% of their size, with all of ours too high). Such measurements disagree widely, and a film may have open gaps between its grains."}], "members": [{"member": "H as an interstitial", "r²SCAN": 0.71, "PBEsol": 0.87, "RPBE": 0.64}, {"member": "the N interstitial", "r²SCAN": -0.07, "PBEsol": -0.04, "RPBE": -0.18}, {"member": "O as an interstitial, or on a site beside an interstitial N atom", "r²SCAN": -0.64, "PBEsol": -0.13, "RPBE": -0.6}, {"member": "F as an interstitial, or on a site beside an interstitial N atom", "r²SCAN": 0.11, "PBEsol": 0.5, "RPBE": 0.1}, {"member": "Al as an interstitial", "r²SCAN": -1.66, "PBEsol": -1.72, "RPBE": -1.44}, {"member": "Cl as an interstitial", "note": "At the boundary its lowest form is Cl on N and what that has displaced, which in r²SCAN is 1.50 eV under the lowest listed one with no antisite. In the perfect crystal its lowest form is Cl on N and what that has displaced, which in r²SCAN is 2.86 eV under the lowest listed one with no antisite. For Cl as an interstitial, at the boundary: its lowest form has an atom on another element's site, and might come apart. Such forms weren't sought systematically, so other cells may have one that was missed. In r²SCAN, at the relaxations' settings, it lies 1.48 eV under the lowest relaxed form with none, from which its barriers would be that much lower. Its routes don't pass that form, so its barriers assume equilibrium between the forms, and leaving it may take more. For Cl as an interstitial, at the boundary: its route along [1-210] passes a form with an atom on another element's site, and such routes weren't sought systematically. For Cl as an interstitial, at the boundary: its lowest form also has N of the clean cell over 0.7 Å from any site, as when the guest pushes an atom aside or takes its place. For Cl as an interstitial, in the perfect crystal: its lowest form has an atom on another element's site, and might come apart. Such forms weren't sought systematically, so other cells may have one that was missed. In r²SCAN, at the relaxations' settings, it lies 2.86 eV under the lowest relaxed form with none, from which its barriers would be that much lower. Its routes don't pass that form, so its barriers assume equilibrium between the forms, and leaving it may take more. For Cl as an interstitial, in the perfect crystal: its lowest form also has N of the clean cell over 0.7 Å from any site, as when the guest pushes an atom aside or takes its place.", "r²SCAN": -0.27, "PBEsol": 0.26, "RPBE": -0.2}, {"member": "Co as an interstitial", "r²SCAN": -1.37, "PBEsol": -1.29, "RPBE": -1.24}, {"member": "Cu as an interstitial", "note": "For Cu as an interstitial, in the perfect crystal: its route in any direction passes a form with an atom on another element's site, and such routes weren't sought systematically.", "r²SCAN": -1.44, "PBEsol": -1.3, "RPBE": -1.2}, {"member": "Ru as an interstitial", "note": "At the boundary its lowest form is Ru on N and what that has displaced, which in r²SCAN is 0.00 eV under the lowest listed one with no antisite. For Ru as an interstitial, at the boundary: its lowest form has an atom on another element's site, and might come apart. Such forms weren't sought systematically, so other cells may have one that was missed. The relaxed hops of its routes don't pass that form, so its barriers assume equilibrium between the forms, and leaving it may take more. For Ru as an interstitial, at the boundary: its lowest form also has N of the clean cell over 0.7 Å from any site, as when the guest pushes an atom aside or takes its place. For Ru as an interstitial, in the perfect crystal: its route in any direction passes a form with an atom on another element's site, and such routes weren't sought systematically.", "r²SCAN": -0.63, "PBEsol": -0.69, "RPBE": -0.77}, {"member": "the Ta interstitial", "r²SCAN": 1.72, "PBEsol": 1.83, "RPBE": 1.52}], "agreement": {"margin": 0.05, "PBEsol against r²SCAN": {"on_each_member's_sign": {"agree": 8, "disagree": 1, "too_close_to_tell": 1}, "on_each_pair's_order": {"agree": 42, "disagree": 1, "too_close_to_tell": 2}, "mean_difference": 0.183, "mean_absolute_difference_as_percent_of_the_mean_size": 24.0, "mean_absolute_difference_in_changes_between_members_as_percent_of_their_mean_size": 20.7}, "RPBE against r²SCAN": {"on_each_member's_sign": {"agree": 10, "disagree": 0}, "on_each_pair's_order": {"agree": 42, "disagree": 0, "too_close_to_tell": 3}, "mean_difference": 0.017, "mean_absolute_difference_as_percent_of_the_mean_size": 14.3, "mean_absolute_difference_in_changes_between_members_as_percent_of_their_mean_size": 14.8}}}, {"quantity": "activation energy of that mover's dilute flux in the easiest direction less the perfect crystal's, in eV (with the segregation energy counted)", "methods_and_checks": [{"for": ["H as an interstitial", "O as an interstitial, or on a site beside an interstitial N atom"], "about": "r²SCAN forms and saddles in the DFT code, from a learned potential's search, with the other methods as single points on those structures, scaled to their own lattices. They're at 0 K, with one defect in a small periodic cell. Each migration barrier counts from the lowest state in its own cell, so a boundary that binds the mover can have a higher one than the crystal and still carry more. A migration barrier leaves out the cost of forming the defect. No antisites were sought. Too few measurements could be compared to pass or fail our migration barriers in conducting compounds. The mean error of r²SCAN was 1.56 eV for 3 loosely measured activation energies of guests in films of TiN (205% of their size, with all of ours too high). Such measurements disagree widely, and a film may have open gaps between its grains."}, {"for": ["the N interstitial", "F as an interstitial, or on a site beside an interstitial N atom", "Al as an interstitial", "Cl as an interstitial", "Cu as an interstitial", "Ru as an interstitial", "the Ta interstitial"], "about": "r²SCAN forms and saddles in the DFT code, from a learned potential's search, with the other methods as single points on those structures, scaled to their own lattices. They're at 0 K, with one defect in a small periodic cell. Each migration barrier counts from the lowest state in its own cell, so a boundary that binds the mover can have a higher one than the crystal and still carry more. A migration barrier leaves out the cost of forming the defect. No antisites were sought. Too few measurements could be compared to pass or fail our migration barriers in conducting compounds. The mean error of r²SCAN was 1.56 eV for 3 loosely measured activation energies of guests in films of TiN (205% of their size, with all of ours too high). Such measurements disagree widely, and a film may have open gaps between its grains. The perfect crystal's energy, from which a segregation energy counts, is corrected to a cell of 432 sites, by r²SCAN's change there, in every method. "}, {"for": ["Co as an interstitial"], "about": "r²SCAN forms and saddles in the DFT code, from a learned potential's search, with the other methods as single points on those structures, scaled to their own lattices. They're at 0 K, with one defect in a small periodic cell. Each migration barrier counts from the lowest state in its own cell, so a boundary that binds the mover can have a higher one than the crystal and still carry more. A migration barrier leaves out the cost of forming the defect. No antisites were sought. Too few measurements could be compared to pass or fail our migration barriers in conducting compounds. The mean error of r²SCAN was 1.56 eV for 3 loosely measured activation energies of guests in films of TiN (205% of their size, with all of ours too high). Such measurements disagree widely, and a film may have open gaps between its grains. The perfect crystal's energy, from which a segregation energy counts, is corrected to a cell of 432 sites, by r²SCAN's change there, in every method. "}], "members": [{"member": "H as an interstitial", "r²SCAN": -0.47, "PBEsol": -0.32, "RPBE": -0.47}, {"member": "the N interstitial", "r²SCAN": -3.97, "PBEsol": -3.99, "RPBE": -3.75}, {"member": "O as an interstitial, or on a site beside an interstitial N atom", "r²SCAN": -3.87, "PBEsol": -3.35, "RPBE": -3.51}, {"member": "F as an interstitial, or on a site beside an interstitial N atom", "r²SCAN": -2.93, "PBEsol": -2.51, "RPBE": -2.68}, {"member": "Al as an interstitial", "r²SCAN": -4.55, "PBEsol": -4.44, "RPBE": -4.2}, {"member": "Cl as an interstitial", "note": "At the boundary its lowest form is Cl on N and what that has displaced, which in r²SCAN is 1.50 eV under the lowest listed one with no antisite. In the perfect crystal its lowest form is Cl on N and what that has displaced, which in r²SCAN is 2.86 eV under the lowest listed one with no antisite. For Cl as an interstitial, at the boundary: its lowest form has an atom on another element's site, and might come apart. Such forms weren't sought systematically, so other cells may have one that was missed. In r²SCAN, at the relaxations' settings, it lies 1.48 eV under the lowest relaxed form with none, from which its barriers would be that much lower. Its routes don't pass that form, so its barriers assume equilibrium between the forms, and leaving it may take more. For Cl as an interstitial, at the boundary: its route along [1-210] passes a form with an atom on another element's site, and such routes weren't sought systematically. For Cl as an interstitial, at the boundary: its lowest form also has N of the clean cell over 0.7 Å from any site, as when the guest pushes an atom aside or takes its place. For Cl as an interstitial, in the perfect crystal: its lowest form has an atom on another element's site, and might come apart. Such forms weren't sought systematically, so other cells may have one that was missed. In r²SCAN, at the relaxations' settings, it lies 2.86 eV under the lowest relaxed form with none, from which its barriers would be that much lower. Its routes don't pass that form, so its barriers assume equilibrium between the forms, and leaving it may take more. For Cl as an interstitial, in the perfect crystal: its lowest form also has N of the clean cell over 0.7 Å from any site, as when the guest pushes an atom aside or takes its place.", "r²SCAN": -4.98, "PBEsol": -4.35, "RPBE": -4.51}, {"member": "Co as an interstitial", "r²SCAN": -4.22, "PBEsol": -3.87, "RPBE": -3.83}, {"member": "Cu as an interstitial", "note": "For Cu as an interstitial, in the perfect crystal: its route in any direction passes a form with an atom on another element's site, and such routes weren't sought systematically.", "r²SCAN": -4.34, "PBEsol": -4.07, "RPBE": -3.95}, {"member": "Ru as an interstitial", "note": "At the boundary its lowest form is Ru on N and what that has displaced, which in r²SCAN is 0.00 eV under the lowest listed one with no antisite. For Ru as an interstitial, at the boundary: its lowest form has an atom on another element's site, and might come apart. Such forms weren't sought systematically, so other cells may have one that was missed. The relaxed hops of its routes don't pass that form, so its barriers assume equilibrium between the forms, and leaving it may take more. For Ru as an interstitial, at the boundary: its lowest form also has N of the clean cell over 0.7 Å from any site, as when the guest pushes an atom aside or takes its place. For Ru as an interstitial, in the perfect crystal: its route in any direction passes a form with an atom on another element's site, and such routes weren't sought systematically.", "r²SCAN": -5.33, "PBEsol": -5.34, "RPBE": -5.13}, {"member": "the Ta interstitial", "r²SCAN": -1.9, "PBEsol": -1.88, "RPBE": -1.53}], "agreement": {"margin": 0.05, "PBEsol against r²SCAN": {"on_each_member's_sign": {"agree": 10, "disagree": 0}, "on_each_pair's_order": {"agree": 43, "disagree": 2}, "mean_difference": 0.244, "mean_absolute_difference_as_percent_of_the_mean_size": 6.8, "mean_absolute_difference_in_changes_between_members_as_percent_of_their_mean_size": 16.5}, "RPBE against r²SCAN": {"on_each_member's_sign": {"agree": 10, "disagree": 0}, "on_each_pair's_order": {"agree": 45, "disagree": 0}, "mean_difference": 0.3, "mean_absolute_difference_as_percent_of_the_mean_size": 8.2, "mean_absolute_difference_in_changes_between_members_as_percent_of_their_mean_size": 9.0}}}]}